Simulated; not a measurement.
{"material": "I-42d ZnSnSb₂(100) on P-4m2 AlGaAs₂(001) [zincblende (100)]", "family": "junctions of semiconductors and insulators", "design": {"substrate": "AlGaAs2", "film": "ZnSnSb2", "fit": 1}, "method": "One abrupt interface between two stoichiometric slabs in vacuum, at 0 K, with the film strained to the substrate. Indices are on the axes of each space group's standard setting. Each crystal was relaxed beforehand in r²SCAN+rVV10 in VASP. The learned potential PET-MAD ranked its faces and endings, and with D3 chose the arrangement, and but for magnetic metals and some other magnets set the film's thinning and inner displacements and each slab's far face, which DFT holds as they are. r²SCAN+rVV10 in our DFT code (PAW, 480 eV, dipole correction) relaxed up to 6 Å on each side of the interface, and the same atoms of each slab alone, for up to three pairs of endings. The values are those of the pair with the highest work of separation less the cost of its two cuts, which is the potential's less what the bare slabs gain in DFT. Band edges are those of the unstrained bulk crystals in HSE06, plus any spin–orbit shift from r²SCAN in VASP, lined up by the atoms' potentials in each slab's middle, and followed to the interface along any field there.", "check_against_measurements": {"summary": "The valence offsets were compared with published measurements on 103 pairs, whatever face was measured, and the conduction offsets on 40, many of them derived from measured gaps. They were 0.91 and 0.93 eV off (root mean square). Half of the valence offsets were within 0.38 eV, but 19 missed by over 1 eV, and the worst by 3.9 eV. Sorted afterwards, those with a face that is said to be made neutral by a partly filled plane, or with a warning of a field, did no better than predicting no change, and those with a gap of over 6 eV were about 1.2 eV off. The work and the dipole are unchecked. About a fifth of the library was added after this comparison: most of its magnets, ordered alloys and semimetals, every crystal of over 24 atoms, and those with Pr, Nd or a noble gas.", "properties": {"valence offset": {"bar": "missed, with a mean error in a change of 0.92 eV, against a bar of 0.35 and 1.76 for predicting no change", "least_change_taken_as_resolved": "0.95 eV"}, "conduction offset": {"bar": "missed, with a mean error in a change of 0.70 eV, against a bar of 0.35 and 1.42 for predicting no change", "least_change_taken_as_resolved": "0.95 eV"}}}, "warnings": ["Under this face, AlGaAs₂'s ordered cell has planes with unlike shares of Ga and Al, where a random alloy's are alike. So its bare levels and the values belong to this ordering and ending, and needn't be the alloy's.", "AlGaAs₂ is a small ordered cell, which stands for a crystal whose mixed atoms are usually disordered. Its gap and band edges may differ from a random one's by a few tenths of an eV.", "Nothing tests how far the two crystals would react in time, or whether this interface could be grown. Other faces, endings or oxygen contents can give very different values."], "caution": "Some of these results are doubtful; see the notes after them.", "substrate": {"formula": "AlGaAs2", "space_group": "P-4m2", "lattice_lengths_A": [3.996, 3.996, 5.672], "face": "(001)", "cells_in_the_ending": 2, "outer_planes_before_relaxing": "Ga, As₂ at 1.4 Å, Al₂ at 2.8 Å", "on_the_relaxed_bare_face": "each element's outermost atom lies at a depth of 0.0 Å for Ga, 0.1 Å for As and 1.6 Å for Al", "hse06_gap_eV": 1.75, "r2scan_rvv10_gap_without_spin_orbit_coupling_eV": 1.46, "spin_orbit_coupling_included": true, "bare_ionisation_energy_eV": 5.21, "bare_electron_affinity_eV": 3.46}, "film": {"formula": "ZnSnSb2", "space_group": "I-42d", "lattice_lengths_A": [6.287, 6.287, 12.616], "face": "(100)", "cells_in_the_ending": 1, "outer_planes_before_relaxing": "Sb₂, Zn₂Sn₂ at 1.7 Å (the cut goes through a plane of Sb₃, and leaves it partly filled, with Sb₂)", "on_the_relaxed_bare_face": "each element's outermost atom lies at a depth of 0.0 Å for Sb, 1.7 Å for Sn and 1.8 Å for Zn", "note": "The lattice lengths are the unstrained crystal's, and the bare levels the strained film's.", "hse06_gap_eV": 0.36, "r2scan_rvv10_gap_without_spin_orbit_coupling_eV": 0.23, "spin_orbit_coupling_included": true, "bare_ionisation_energy_eV": 4.48, "bare_electron_affinity_eV": 4.12}, "fit": "2 cells of ZnSnSb₂(100) on 10 of AlGaAs₂(001), with [001] along [1-30], in 159.7 Å² and 272 atoms; the film is strained by +0.5% and +0.2% in the plane and −0.3% along its normal", "values": {"valence_offset_eV": 1.07, "conduction_offset_eV": -0.31, "work_of_separation_J_per_m2": 0.68, "shortest_distance_across_A": 2.49, "interface_dipole_eV": 0.35, "alignment": "straddling (type I), with the lower conduction edge in ZnSnSb₂ and the higher valence edge in ZnSnSb₂"}, "standard_errors": {}, "definitions": {"valence_offset_eV": "The film's valence edge less the substrate's.", "conduction_offset_eV": "The film's conduction edge less the substrate's.", "work_of_separation_J_per_m2": "The energy to part the interface into two relaxed slabs, with the film still strained.", "shortest_distance_across_A": "The shortest distance between an atom of the substrate and one of the film.", "interface_dipole_eV": "How far joining raises the film's levels against the substrate's, from where a common vacuum level puts them."}, "search": ["the learned potential PET-MAD, with D3's dispersion, relaxed 30 placings, and has a work of separation of 0.70 J/m² for this one", "AlGaAs₂(001) is made neutral by a partly filled outer plane, and ends, before relaxing and in 2 cells of its face, in Ga, As₂ at 1.4 Å, Al₂ at 2.8 Å", "ZnSnSb₂ ends, before relaxing and in one cell of its face, in Sb₂, Zn₂Sn₂ at 1.7 Å (the cut goes through a plane of Sb₃, and leaves it partly filled, with Sb₂)", "AlGaAs₂'s indices are on its ordered cell's axes, and its (001) is the (100) face of its parent zincblende"], "other_endings": [], "bonding": "shortest distance across 2.49 Å (Zn–Ga, the film's atom first); contacts within 1.17 times their covalent radii and 0.7 Å of both atoms' shortest: Zn–Ga 1.3 per nm² at 2.49–2.52 Å, Zn–As 1.3 per nm² at 2.57–2.60 Å, Sb–As 5.0 per nm² at 2.62–2.67 Å, Sn–Ga 2.5 per nm² at 2.62–2.75 Å, Sb–Ga 1.9 per nm² at 2.73–2.84 Å", "structure": {"cell_A": [[-3.996, 11.988, 0.0], [-11.988, -3.996, 0.0], [0.0, 0.0, 57.6]], "symbols": "Ga As As Al Al As As Ga Ga As As Al Al As As Ga Ga As As Al Al As As Ga Ga As As Al Al As As Ga Ga As As Al Al As As Ga Ga As As Al Al As As Ga Ga As As Al Al As As Ga Ga As As Al Al As As Ga Ga As As Al Al As As Ga Ga As As Al Al As As Ga Ga As As Al Al As As Ga Ga As As Al Al As As Ga Ga As As Al Al As As Ga Ga As As Al Al As As Ga Ga As As Al Al As As Ga Ga As As Al Al As As Ga Ga As As Al Al As As Ga Ga As As Al Al As As Ga Ga As As Al Al As As Ga Ga As As Al Al As As Ga Sb Sb Zn Zn Sn Sn Sb Sb Sb Sb Zn Zn Sn Sn Sb Sb Sb Sb Zn Zn Sn Sn Sb Sb Sb Sb Zn Zn Sn Sn Sb Sb Sb Sb Zn Zn Sn Sn Sb Sb Sb Sb Zn Zn Sn Sn Sb Sb Sb Sb Zn Zn Sn Sn Sb Sb Sb Sb Zn Zn Sn Sn Sb Sb Sb Sb Zn Zn Sn Sn Sb Sb Sb Sb Zn Zn Sn Sn Sb Sb Sb Sb Zn Zn Sn Sn Sb Sb Sb Sb Zn Zn Sn Sn Sb Sb Sb Sb Zn Zn Sn Sn Sb Sb Sb Sb Zn Zn Sn Sn Sb Sb", "substrate_atoms": 160, "positions_from_the_learned_potential_A": [[-7.99, -0.0, 7.01], [-7.99, 5.71, 7.06], [-7.99, 2.28, 7.05], [-9.99, 5.99, 8.55], [-9.99, 1.99, 8.55], [-5.99, 3.99, 9.99], [-10.0, 3.99, 9.99], [-7.99, 0.0, 11.4], [-7.99, 4.0, 11.4], [-7.99, 5.99, 12.82], [-7.99, 2.0, 12.82], [-9.99, 5.99, 14.24], [-9.99, 2.0, 14.24], [-5.99, 4.0, 15.65], [-9.99, 4.0, 15.65], [-7.99, 0.0, 17.07], [-7.99, 4.0, 17.07], [-7.99, 5.99, 18.49], [-7.99, 2.0, 18.49], [-9.99, 5.99, 19.91], [-9.99, 2.0, 19.91], [-5.99, 4.0, 21.32], [-9.99, 4.0, 21.32], [-8.0, 0.02, 22.72], [-7.99, 4.02, 22.72], [-7.96, 5.99, 24.16], [-7.96, 2.03, 24.15], [-9.96, 5.93, 25.55], [-9.97, 2.09, 25.5], [-5.91, 3.96, 27.21], [-9.87, 3.98, 27.05], [-7.91, 4.23, 28.61], [-11.99, 4.0, 7.01], [-7.99, -2.28, 7.06], [-11.99, 6.28, 7.05], [-9.99, -2.0, 8.55], [-13.99, 5.99, 8.55], [-9.98, 7.99, 9.99], [-13.99, 7.99, 9.99], [-11.99, 4.0, 11.4], [-11.99, 7.99, 11.4], [-7.99, -2.0, 12.82], [-11.99, 5.99, 12.82], [-9.99, -2.0, 14.24], [-13.99, 5.99, 14.24], [-9.99, 7.99, 15.65], [-13.99, 7.99, 15.65], [-11.99, 4.0, 17.07], [-11.99, 7.99, 17.07], [-7.99, -2.0, 18.49], [-11.99, 5.99, 18.49], [-9.99, -2.0, 19.91], [-13.99, 5.99, 19.91], [-9.99, 7.99, 21.32], [-13.99, 7.99, 21.32], [-12.0, 3.99, 22.75], [-12.0, 7.93, 22.71], [-8.03, -2.04, 24.05], [-12.0, 5.97, 24.21], [-10.04, -2.06, 25.42], [-13.95, 5.93, 25.73], [-10.03, 8.06, 26.8], [-13.91, 8.07, 27.03], [-11.84, 8.85, 28.28], [-4.0, 11.99, 7.01], [-11.99, 1.71, 7.06], [-11.99, -1.71, 7.05], [-2.0, 5.99, 8.55], [-2.0, 1.99, 8.55], [-9.98, -0.0, 9.99], [-2.0, 3.99, 9.99], [0.0, 0.0, 11.4], [-11.99, 0.0, 11.4], [-11.99, 2.0, 12.82], [-11.99, -2.0, 12.82], [-2.0, 5.99, 14.24], [-2.0, 2.0, 14.24], [-9.99, 0.0, 15.65], [-2.0, 4.0, 15.65], [0.0, 0.0, 17.07], [-11.99, 0.0, 17.07], [-11.99, 2.0, 18.49], [-11.99, -2.0, 18.49], [-2.0, 5.99, 19.91], [-2.0, 2.0, 19.91], [-9.99, 0.0, 21.32], [-2.0, 4.0, 21.32], [-0.01, 0.0, 22.73], [-12.0, 0.02, 22.75], [-12.04, 2.0, 24.23], [-12.08, -1.99, 24.16], [-2.04, 5.89, 25.71], [-2.06, 2.08, 25.66], [-9.91, -0.01, 26.73], [-2.07, 3.96, 27.3], [-11.8, -0.24, 28.16], [-4.0, 4.0, 7.01], [-4.0, 9.7, 7.06], [-4.0, 6.28, 7.05], [-6.0, 9.99, 8.55], [-5.99, 5.99, 8.55], [-13.98, 3.99, 9.99], [-6.0, 7.99, 9.99], [-4.0, 4.0, 11.4], [-4.0, 7.99, 11.4], [-4.0, 9.99, 12.82], [-4.0, 5.99, 12.82], [-5.99, 9.99, 14.24], [-5.99, 5.99, 14.24], [-13.99, 4.0, 15.65], [-5.99, 7.99, 15.65], [-4.0, 4.0, 17.07], [-4.0, 7.99, 17.07], [-4.0, 9.99, 18.49], [-4.0, 5.99, 18.49], [-5.99, 9.99, 19.91], [-5.99, 5.99, 19.91], [-13.99, 4.0, 21.32], [-5.99, 7.99, 21.32], [-4.0, 4.01, 22.75], [-3.99, 7.98, 22.77], [-3.88, 10.02, 24.15], [-3.99, 5.97, 24.22], [-5.88, 10.02, 25.48], [-6.0, 5.86, 25.63], [-14.32, 3.9, 27.12], [-5.95, 8.0, 26.85], [-4.33, 7.75, 28.7], [-7.99, 7.99, 7.01], [-4.0, 1.71, 7.06], [-7.99, 10.27, 7.05], [-6.0, 2.0, 8.55], [-9.99, 9.99, 8.55], [-1.99, -0.0, 9.99], [-6.0, -0.0, 9.99], [-7.99, 7.99, 11.4], [-4.0, 0.0, 11.4], [-4.0, 2.0, 12.82], [-7.99, 9.99, 12.82], [-5.99, 2.0, 14.24], [-9.99, 9.99, 14.24], [-2.0, 0.0, 15.65], [-5.99, 0.0, 15.65], [-7.99, 7.99, 17.07], [-4.0, 0.0, 17.07], [-4.0, 2.0, 18.49], [-7.99, 9.99, 18.49], [-5.99, 2.0, 19.91], [-9.99, 9.99, 19.91], [-2.0, 0.0, 21.32], [-5.99, 0.0, 21.32], [-7.97, 7.98, 22.73], [-3.99, 0.05, 22.73], [-4.01, 2.03, 24.2], [-7.91, 10.02, 24.1], [-6.01, 2.1, 25.62], [-9.98, 9.98, 25.33], [-2.11, -0.01, 26.97], [-5.99, -0.07, 26.77], [-4.16, -0.66, 28.31], [-3.53, -1.11, 50.56], [-14.72, 6.21, 50.59], [-1.78, 3.76, 48.48], [-13.44, 4.84, 48.76], [-5.05, 10.57, 48.93], [-11.39, -1.59, 48.85], [-13.76, 2.37, 47.69], [-3.7, 2.25, 47.44], [-5.86, 8.34, 47.36], [-11.92, -3.66, 47.02], [-13.78, 7.33, 45.83], [-1.9, 1.37, 45.74], [-11.77, 1.4, 45.87], [-3.76, 7.31, 45.83], [-2.84, -0.63, 44.42], [-14.67, 5.42, 44.25], [-12.99, -0.68, 44.25], [-4.84, 5.37, 44.08], [-2.84, 4.37, 42.68], [-12.83, 4.37, 42.68], [-4.84, 10.36, 42.68], [-10.83, -1.63, 42.68], [-13.83, 2.37, 41.28], [-3.68, 2.42, 41.12], [-5.99, 8.31, 41.12], [-11.83, -3.62, 40.95], [-13.83, 7.36, 39.55], [-1.84, 1.37, 39.55], [-11.83, 1.37, 39.55], [-3.84, 7.36, 39.55], [-2.84, -0.63, 38.15], [-14.67, 5.42, 37.98], [-12.99, -0.68, 37.98], [-4.84, 5.37, 37.81], [-2.84, 4.37, 36.42], [-12.83, 4.37, 36.41], [-4.84, 10.36, 36.41], [-10.83, -1.63, 36.41], [-13.83, 2.37, 35.02], [-3.68, 2.42, 34.85], [-5.99, 8.31, 34.85], [-11.83, -3.62, 34.68], [-13.82, 7.44, 33.39], [-1.77, 1.46, 33.34], [-11.88, 1.3, 33.29], [-3.85, 7.27, 33.1], [-2.66, -0.55, 31.87], [-14.55, 5.47, 31.85], [-1.46, 3.52, 31.75], [-4.81, 5.82, 30.57], [-4.0, 3.72, 28.96], [-12.32, 5.01, 30.58], [-4.76, 10.01, 30.2], [-11.21, -1.42, 30.42], [-7.99, 8.51, 28.42], [-12.02, -3.71, 28.63], [-9.52, -3.11, 50.56], [-8.72, 8.21, 50.59], [-7.77, 1.76, 48.48], [-7.44, 6.84, 48.76], [-11.05, 8.57, 48.93], [-5.4, 0.41, 48.85], [-7.77, 4.37, 47.69], [-9.69, 0.25, 47.44], [-11.86, 6.35, 47.36], [-5.92, -1.66, 47.02], [-7.79, 9.33, 45.83], [-7.89, -0.62, 45.74], [-5.77, 3.39, 45.87], [-9.76, 5.31, 45.83], [-8.83, -2.63, 44.42], [-8.68, 7.42, 44.25], [-6.99, 1.32, 44.25], [-10.83, 3.37, 44.08], [-8.84, 2.37, 42.68], [-6.84, 6.37, 42.68], [-10.83, 8.36, 42.68], [-4.84, 0.37, 42.68], [-7.84, 4.36, 41.28], [-9.68, 0.42, 41.12], [-11.99, 6.31, 41.12], [-5.84, -1.63, 40.95], [-7.84, 9.36, 39.55], [-7.84, -0.63, 39.55], [-5.84, 3.37, 39.55], [-9.83, 5.37, 39.55], [-8.83, -2.63, 38.15], [-8.68, 7.42, 37.98], [-6.99, 1.32, 37.98], [-10.83, 3.37, 37.81], [-8.84, 2.37, 36.42], [-6.84, 6.37, 36.41], [-10.83, 8.36, 36.41], [-4.84, 0.37, 36.41], [-7.84, 4.36, 35.02], [-9.68, 0.42, 34.85], [-11.99, 6.31, 34.85], [-5.84, -1.63, 34.68], [-7.8, 9.46, 33.26], [-7.78, -0.54, 33.28], [-5.7, 3.64, 33.17], [-9.81, 5.35, 33.35], [-9.02, -2.48, 32.01], [-8.91, 7.52, 31.8], [-6.64, 1.32, 31.77], [-10.69, 3.28, 31.63], [-8.36, 2.75, 30.48], [-7.45, 6.2, 30.07], [-11.49, 7.61, 30.57], [-4.26, 1.18, 30.18], [-12.11, 5.01, 27.99], [-7.97, -0.42, 28.48]], "relaxed_positions_A": [[-7.99, -0.0, 7.01], [-7.99, 5.71, 7.06], [-7.99, 2.28, 7.05], [-9.99, 5.99, 8.55], [-9.99, 1.99, 8.55], [-5.99, 3.99, 9.99], [-10.0, 3.99, 9.99], [-7.99, 0.0, 11.4], [-7.99, 4.0, 11.4], [-7.99, 5.99, 12.82], [-7.99, 2.0, 12.82], [-9.99, 5.99, 14.24], [-9.99, 2.0, 14.24], [-5.99, 4.0, 15.65], [-9.99, 4.0, 15.65], [-7.99, 0.0, 17.07], [-7.99, 4.0, 17.07], [-7.99, 5.99, 18.49], [-7.99, 2.0, 18.49], [-9.99, 5.99, 19.91], [-9.99, 2.0, 19.91], [-5.99, 4.0, 21.32], [-9.99, 4.0, 21.32], [-8.0, 0.01, 22.73], [-7.99, 4.01, 22.72], [-7.97, 5.97, 24.17], [-7.96, 2.03, 24.14], [-9.96, 5.91, 25.59], [-9.97, 2.09, 25.51], [-5.89, 3.96, 27.22], [-9.85, 3.95, 27.09], [-7.88, 4.27, 28.63], [-11.99, 4.0, 7.01], [-7.99, -2.28, 7.06], [-11.99, 6.28, 7.05], [-9.99, -2.0, 8.55], [-13.99, 5.99, 8.55], [-9.98, 7.99, 9.99], [-13.99, 7.99, 9.99], [-11.99, 4.0, 11.4], [-11.99, 7.99, 11.4], [-7.99, -2.0, 12.82], [-11.99, 5.99, 12.82], [-9.99, -2.0, 14.24], [-13.99, 5.99, 14.24], [-9.99, 7.99, 15.65], [-13.99, 7.99, 15.65], [-11.99, 4.0, 17.07], [-11.99, 7.99, 17.07], [-7.99, -2.0, 18.49], [-11.99, 5.99, 18.49], [-9.99, -2.0, 19.91], [-13.99, 5.99, 19.91], [-9.99, 7.99, 21.32], [-13.99, 7.99, 21.32], [-12.0, 3.99, 22.76], [-11.99, 7.92, 22.71], [-8.03, -2.05, 24.05], [-12.0, 5.97, 24.21], [-10.02, -2.07, 25.44], [-13.98, 5.92, 25.69], [-10.01, 8.05, 26.79], [-13.9, 8.04, 27.02], [-11.83, 8.78, 28.3], [-4.0, 11.99, 7.01], [-11.99, 1.71, 7.06], [-11.99, -1.71, 7.05], [-2.0, 5.99, 8.55], [-2.0, 1.99, 8.55], [-9.98, -0.0, 9.99], [-2.0, 3.99, 9.99], [0.0, 0.0, 11.4], [-11.99, 0.0, 11.4], [-11.99, 2.0, 12.82], [-11.99, -2.0, 12.82], [-2.0, 5.99, 14.24], [-2.0, 2.0, 14.24], [-9.99, 0.0, 15.65], [-2.0, 4.0, 15.65], [0.0, 0.0, 17.07], [-11.99, 0.0, 17.07], [-11.99, 2.0, 18.49], [-11.99, -2.0, 18.49], [-2.0, 5.99, 19.91], [-2.0, 2.0, 19.91], [-9.99, 0.0, 21.32], [-2.0, 4.0, 21.32], [-0.01, 0.01, 22.72], [-11.99, 0.02, 22.75], [-12.04, 2.0, 24.22], [-12.08, -1.99, 24.16], [-2.02, 5.91, 25.72], [-2.05, 2.09, 25.66], [-9.88, -0.02, 26.73], [-2.05, 3.96, 27.3], [-11.78, -0.28, 28.16], [-4.0, 4.0, 7.01], [-4.0, 9.7, 7.06], [-4.0, 6.28, 7.05], [-6.0, 9.99, 8.55], [-5.99, 5.99, 8.55], [-13.98, 3.99, 9.99], [-6.0, 7.99, 9.99], [-4.0, 4.0, 11.4], [-4.0, 7.99, 11.4], [-4.0, 9.99, 12.82], [-4.0, 5.99, 12.82], [-5.99, 9.99, 14.24], [-5.99, 5.99, 14.24], [-13.99, 4.0, 15.65], [-5.99, 7.99, 15.65], [-4.0, 4.0, 17.07], [-4.0, 7.99, 17.07], [-4.0, 9.99, 18.49], [-4.0, 5.99, 18.49], [-5.99, 9.99, 19.91], [-5.99, 5.99, 19.91], [-13.99, 4.0, 21.32], [-5.99, 7.99, 21.32], [-4.0, 4.01, 22.75], [-3.99, 7.97, 22.77], [-3.9, 10.02, 24.13], [-3.98, 5.97, 24.22], [-5.88, 10.02, 25.51], [-6.0, 5.86, 25.64], [-14.31, 3.93, 27.1], [-5.94, 7.99, 26.85], [-4.32, 7.74, 28.72], [-7.99, 7.99, 7.01], [-4.0, 1.71, 7.06], [-7.99, 10.27, 7.05], [-6.0, 2.0, 8.55], [-9.99, 9.99, 8.55], [-1.99, -0.0, 9.99], [-6.0, -0.0, 9.99], [-7.99, 7.99, 11.4], [-4.0, 0.0, 11.4], [-4.0, 2.0, 12.82], [-7.99, 9.99, 12.82], [-5.99, 2.0, 14.24], [-9.99, 9.99, 14.24], [-2.0, 0.0, 15.65], [-5.99, 0.0, 15.65], [-7.99, 7.99, 17.07], [-4.0, 0.0, 17.07], [-4.0, 2.0, 18.49], [-7.99, 9.99, 18.49], [-5.99, 2.0, 19.91], [-9.99, 9.99, 19.91], [-2.0, 0.0, 21.32], [-5.99, 0.0, 21.32], [-7.97, 7.98, 22.74], [-3.99, 0.04, 22.73], [-4.02, 2.03, 24.2], [-7.9, 10.02, 24.09], [-6.01, 2.1, 25.64], [-9.97, 9.97, 25.33], [-2.1, 0.01, 26.97], [-5.99, -0.09, 26.76], [-4.15, -0.64, 28.31], [-3.56, -1.11, 50.57], [-14.75, 6.21, 50.61], [-1.81, 3.76, 48.49], [-13.47, 4.84, 48.78], [-5.09, 10.56, 48.95], [-11.43, -1.6, 48.86], [-13.8, 2.37, 47.71], [-3.73, 2.25, 47.46], [-5.9, 8.34, 47.38], [-11.95, -3.66, 47.03], [-13.81, 7.33, 45.85], [-1.93, 1.37, 45.75], [-11.8, 1.39, 45.89], [-3.8, 7.3, 45.84], [-2.87, -0.63, 44.43], [-14.71, 5.41, 44.26], [-13.02, -0.69, 44.26], [-4.87, 5.36, 44.1], [-2.88, 4.36, 42.7], [-12.87, 4.36, 42.7], [-4.87, 10.36, 42.7], [-10.87, -1.63, 42.7], [-13.86, 2.36, 41.3], [-3.72, 2.42, 41.13], [-6.03, 8.31, 41.13], [-11.87, -3.63, 40.96], [-13.86, 7.36, 39.56], [-1.88, 1.37, 39.56], [-11.87, 1.37, 39.56], [-3.87, 7.36, 39.56], [-2.87, -0.63, 38.17], [-14.71, 5.41, 38.0], [-13.02, -0.69, 38.0], [-4.87, 5.36, 37.83], [-2.88, 4.36, 36.43], [-12.87, 4.36, 36.43], [-4.87, 10.36, 36.43], [-10.87, -1.63, 36.43], [-13.86, 2.36, 35.03], [-3.72, 2.42, 34.86], [-6.03, 8.31, 34.86], [-11.87, -3.63, 34.69], [-13.87, 7.43, 33.41], [-1.79, 1.48, 33.37], [-11.91, 1.28, 33.32], [-3.91, 7.24, 33.12], [-2.68, -0.53, 31.9], [-14.62, 5.45, 31.89], [-1.5, 3.52, 31.76], [-4.82, 5.8, 30.59], [-3.99, 3.67, 28.96], [-12.41, 4.98, 30.63], [-4.81, 9.99, 30.22], [-11.2, -1.39, 30.46], [-7.98, 8.51, 28.41], [-12.01, -3.72, 28.62], [-9.55, -3.11, 50.57], [-8.76, 8.21, 50.61], [-7.81, 1.76, 48.49], [-7.48, 6.83, 48.78], [-11.08, 8.57, 48.95], [-5.43, 0.4, 48.86], [-7.8, 4.37, 47.71], [-9.72, 0.25, 47.46], [-11.89, 6.34, 47.38], [-5.96, -1.67, 47.03], [-7.82, 9.33, 45.85], [-7.93, -0.63, 45.75], [-5.81, 3.39, 45.89], [-9.79, 5.3, 45.84], [-8.87, -2.63, 44.43], [-8.71, 7.41, 44.26], [-7.03, 1.31, 44.26], [-10.87, 3.36, 44.1], [-8.87, 2.36, 42.7], [-6.87, 6.36, 42.7], [-10.87, 8.36, 42.7], [-4.87, 0.37, 42.7], [-7.87, 4.36, 41.3], [-9.71, 0.42, 41.13], [-12.02, 6.31, 41.13], [-5.87, -1.63, 40.96], [-7.87, 9.36, 39.56], [-7.87, -0.63, 39.56], [-5.87, 3.36, 39.56], [-9.87, 5.36, 39.56], [-8.87, -2.63, 38.17], [-8.71, 7.41, 38.0], [-7.03, 1.31, 38.0], [-10.87, 3.36, 37.83], [-8.87, 2.36, 36.43], [-6.87, 6.36, 36.43], [-10.87, 8.36, 36.43], [-4.87, 0.37, 36.43], [-7.87, 4.36, 35.03], [-9.71, 0.42, 34.86], [-12.02, 6.31, 34.86], [-5.87, -1.63, 34.69], [-7.82, 9.47, 33.28], [-7.82, -0.52, 33.27], [-5.7, 3.72, 33.2], [-9.83, 5.37, 33.38], [-9.05, -2.5, 32.0], [-8.93, 7.52, 31.83], [-6.62, 1.38, 31.79], [-10.73, 3.29, 31.65], [-8.4, 2.8, 30.57], [-7.43, 6.24, 30.15], [-11.52, 7.53, 30.59], [-4.25, 1.19, 30.19], [-12.09, 5.0, 28.03], [-7.96, -0.45, 28.48]], "largest_force_eV_per_A": 0.023}, "notes_on_the_results": {"known_limit": "Our DFT code often warns that a k-mesh, which is shifted off Γ, lacks the crystal's symmetry. For 107 bulk crystals with that warning, the HSE06 gaps were within 0.1 eV of VASP's. Its effect on the slabs is untested. ", "warnings": ["AlGaAs₂'s bare levels, and so the dipole, are those of its partly filled plane, and may be far from a real surface's. So may the line-up, where the crystals hardly bond.", "ZnSnSb₂'s bare levels, and so the dipole, are those of its partly filled plane, and may be far from a real surface's. So may the line-up, where the crystals hardly bond.", "r²SCAN all but closes ZnSnSb₂'s gap, so its edges are less sure.", "The joined cell has next to no gap in r²SCAN, so the offsets depend on how the states there are filled.", "The joined cell has rearranged, moving an atom of Sb in ZnSnSb₂ by 2.4 Å, and another search could end elsewhere.", "The crystals have begun to react or mix, and the values include that. These atoms have lost at least half of their shortest bonds to their own crystal, and are bonded to the other: 1 Zn of ZnSnSb₂ (from Sb to As) and 3 Sb of ZnSnSb₂ (from Sn to As).", "Alone, the slab of AlGaAs₂ has rearranged, moving an atom of Ga by 1.2 Å. Its bare levels are that slab's, and the work is measured against it.", "Alone, the slab of ZnSnSb₂ has rearranged, moving an atom of Zn by 1.3 Å. Its bare levels are that slab's, and the work is measured against it."]}, "run_times": ["structure search with the learned potential PET-MAD and D3 (272 atoms): 769 s on 16 vCPUs (AMD EPYC).", "r²SCAN+rVV10 potentials and edges of a bulk crystal in our DFT code, 2 runs (4 to 8 atoms): 7 to 10 s each on 16 vCPUs (AMD EPYC, Intel Xeon).", "HSE06 band edges of a bulk crystal in our DFT code, 2 runs (4 to 8 atoms): 9 to 34 s each on 16 vCPUs (AMD EPYC, Intel Xeon).", "r²SCAN+rVV10 relaxation of a slab in our DFT code (272 atoms): 1,208 s on 60 vCPUs (Intel Xeon).", "r²SCAN+rVV10 single point of a slab in our DFT code (272 atoms): 519 s on 60 vCPUs (Intel Xeon).", "r²SCAN+rVV10 relaxation of a slab in our DFT code, 2 runs (112 to 160 atoms): 265 to 336 s each on 16 vCPUs (Intel Xeon).", "r²SCAN+rVV10 single point of a slab in our DFT code, 2 runs (112 to 160 atoms): 104 to 225 s each on 16 vCPUs (AMD EPYC, Intel Xeon).", "r²SCAN+rVV10 relaxation of a slab in our DFT code, with no result as it stopped with an error, 2 runs: 310 to 318 s each on 16 vCPUs (AMD EPYC).", "r²SCAN+rVV10 single point of a slab in our DFT code, with no result as it stopped with an error, 2 runs: 505 to 554 s each on 16 vCPUs (AMD EPYC, Intel Xeon)."]}